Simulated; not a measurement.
{"formula": "KCe2S4", "space_group": "Pnma", "property": "magnetic ground state among collinear orders", "method": {"name": "r²SCAN+rVV10", "program": "dft", "known_error": "On compounds of Ce, Yb and the actinides in our tests, it told rightly whether a magnet has a net moment or is an antiferromagnet in 29 of 41, and gave moments to 30 of 43 that have no magnetic order. Its competing phases and elements may have used any of our builds. Put on one zero, their energies agreed within 0.13 meV per atom in nine of ten, but about one magnetic run in fifty ended in another state."}, "notes": ["The moments are spins alone, and a site's is that within a sphere whose radius is about 0.4 of its atom's shortest bond.", "A label such as Ce1 counts that element's sites, in the structure's order.", "r²SCAN leaves the 4f electron of trivalent Ce at the Fermi level, which can make an insulator a metal. A partly filled 4f shell has several states in r²SCAN, and a calculation can end in one that is up to 0.1 eV per atom above the lowest.", "r²SCAN+rVV10 can give a metal moments that are too large, or that the real one lacks, and can choose the wrong order.", "The moment on Ce is the spin alone, without the orbital moment, which opposes the spin and is usually larger."], "caution": "Some of these results are doubtful; see the notes after them.", "values": {"magnetic_order": "antiferromagnetic", "kind_of_order_is_decided_in_this_method": true, "net_moment_μB_per_formula_unit": 0.0, "site_moments_μB": {"Ce1": [0.61, -0.61], "Ce2": [0.51, -0.51]}, "list_of_orders": [{"order": "the ground state's order (spins opposed in all of the Ce2–Ce2 pairs at 4.17 Å, none at 4.19 Å, none of the Ce1–Ce2 pairs at 4.62 Å and all at 5.06 Å)", "energy_meV_per_magnetic_atom": -17.9}, {"order": "spins opposed in all of the Ce2–Ce2 pairs at 4.17 Å, none at 4.19 Å, all of the Ce1–Ce2 pairs at 4.62 Å and none at 5.06 Å", "energy_meV_per_magnetic_atom": -17.4}, {"order": "spins opposed in half of the Ce2–Ce2 pairs at 4.17 Å, all at 4.19 Å, half of the Ce1–Ce2 pairs at 4.62 Å, half at 5.06 Å and none of the Ce1–Ce1 pairs at 7.35 Å", "energy_meV_per_magnetic_atom": -16.4}, {"order": "parallel spins", "energy_meV_per_magnetic_atom": 0}]}, "structure": {"cell": {"a": 12.15, "b": 4.171, "c": 14.735}, "sites": [["K", "4c", 0.2484, 0.25, 0.1572], ["Ce", "4c", 0.0789, 0.25, 0.3927], ["Ce", "4c", 0.0738, 0.25, 0.8933], ["S", "4c", 0.0707, 0.25, 0.5791], ["S", "4c", 0.2876, 0.25, 0.8308], ["S", "4c", 0.3731, 0.25, 0.5122], ["S", "4c", 0.4874, 0.25, 0.2833]], "relaxed_in": "r²SCAN+rVV10", "starting_structure": "a guess, made by putting other elements into another crystal's structure, and relaxing or resizing it with learned potentials"}, "ground_state": {"method": "r²SCAN+rVV10", "program": "dft", "energy_above_hull_meV_per_atom": 21}, "notes_on_the_results": {"notes": ["By their coarse meshes of k-points, the list's energies can be several meV off.", "Spins are opposed in half of the Ce2–Ce2 pairs at 4.17 Å and in all of the Ce1–Ce1 pairs at 4.25 Å. The spins form alternating (001) layers, 3.1 to 4.2 Å apart.", "This is the lowest state found from 54 collinear starts. The list's distances and energies, per Ce, are from rougher runs with fewer k-points, on the structure relaxed from parallel spins. With the two compared states relaxed and with the full k-points, this state lies 20 meV per Ce below parallel spins. The list leaves out further states, from −16.3 up.", "The ground state's Fermi level lies less than 0.1 eV above a gap of about 1.0 eV, with 4 electrons between them for every 28 atoms, and less than 0.1 eV below a gap of about 0.6 eV, with 4 holes between them for every 28 atoms."]}}